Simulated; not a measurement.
{"title": "Ordered monolayers of R–COOH (R = dodecyl) on bare β-Mo₂N(001)", "method": "Plane-wave PAW DFT in VASP 6.6.1, at 0 K with no vibrations. rev-vdW-DF2 relaxed the structures, and r²SCAN+rVV10, optB88-vdW and BEEF-vdW are single points on those. The three vdW-DFs use VASP's recommended PAW datasets at 500 eV, and r²SCAN+rVV10 harder ones at 600 eV. The single points have real-space projectors, a dipole correction and on a metal a finer mesh of k-points than the relaxations. Smearing is Gaussian, of 0.15 eV on a metal and otherwise 0.03, and energies are extrapolated to none. At each density, rigid molecules with extended chains were packed from random starts, the learned potential PET-MAD-S with D3 relaxed and varied the best of those, and DFT relaxed the lowest few. The free molecule is the lowest of up to four conformers, with its chain extended. A second search on the potential began from the lowest arrangements of the heads and their protons that it had found with ethyl tails.", "known_errors": "This kind of calculation missed our marks against measured monolayers, each of which was compared at its measured density, or else at the one with the lowest energy per molecule. For 33 layers the change of work function was off by 0.5 to 0.6 eV (69 to 87%, by the functional), mostly too negative, which is about as poor as guessing one value. Only 8 of those were measured from a clean face, and there rev-vdW-DF2 was off by 0.4 eV (56%). The tilts of 22 were off by 23° (109%), mostly too large. The thicknesses of 13 were off by 18%, and the densities of 18 by 19%, both mostly too small. The energies are unchecked. A second, harder search of 55 random layers found a packing over 0.1 eV lower for 3 of them, by up to 0.3 eV (16%). It moved their changes of work function, which depend strongly on the packing, by about 0.14 eV (12%) on average, and by up to 1.6 eV. Finer k-points moved 16 layers' energies by at most 0.02 eV (0.3% on average). The layer is a perfect crystal with at most three molecules in its cell, on a flat face. So small a cell can space the heads unevenly, which overstates a layer's crowding. A real layer has disordered chains, domains and pinholes, and may rebuild the face, as thiolates do on Cu, Ag and Au by binding adatoms. The search started from the stated form of the head, with acidic protons free to move, so another form may be lower. No barrier to forming the layer, or to its falling apart, was calculated. The energies leave out the entropy that a gas loses on binding, and any solvent, so they don't by themselves say which density forms. ", "face": {"name": "bare β-Mo₂N(001)", "made": "The slab was cut from the bulk crystal, with 4 atomic layers. The lowest 2 are held at the bulk's places. The best arrangements from annealing with the learned potential PET-MAD-S were at most 0.01 eV lower in DFT. It keeps the lattice constants of r²SCAN+rVV10, and was relaxed again in each layer's own cell.", "caveat": "In r²SCAN+rVV10 this slab is slightly lower with weak magnetic moments, which may be an artefact of the functional. The values here are with no spin.", "known_error": "The values are for the face as it was prepared, unless a doubt says otherwise. "}, "molecule": {"formula": "C₁₃H₂₆O₂", "smiles": "OC(=O)CCCCCCCCCCCC", "R": "dodecyl"}, "equation": "R–COOH → RCOO* + ½ H₂", "notation": "* marks what is on the face, and a negative energy is downhill from the clean face and the gas. A tilt is from the face's normal, and the thickness runs from the clean face's highest atom to each molecule's highest, both other than H, and is averaged over the cell's molecules. The change of work function is that of the vacuum level over the face, against that under the slab.", "layers": [{"molecules_per_nm²": 5.54, "area_per_molecule_Å²": 18.0, "molecules_in_the_cell": 1, "k_points": "10×10", "energy_of_the_equation_per_molecule_eV": {"rev-vdW-DF2": -3.32, "r²SCAN+rVV10": -3.56, "optB88-vdW": -3.87}, "energy_per_area_in_rev-vdW-DF2_eV_per_nm²": -18.4, "work_function_of_the_clean_slab_eV": {"rev-vdW-DF2": 4.14, "r²SCAN+rVV10": 3.81, "optB88-vdW": 4.15, "BEEF-vdW": 4.06}, "tilt_of_each_tail_degrees": [23], "thickness_Å": 16.6, "gauche_bonds_within_the_cell's_tails": 0, "each_molecule's_bonds_to_the_face_Å": ["O–Mo 2.10, O–Mo 2.11"], "packings_relaxed_with_the_potential": 205, "DFT's_other_packings_above_it_eV_per_molecule": [0.01, 0.04]}, {"molecules_per_nm²": 3.69, "area_per_molecule_Å²": 27.1, "molecules_in_the_cell": 2, "k_points": "5×7", "energy_of_the_equation_per_molecule_eV": {"rev-vdW-DF2": -3.25, "r²SCAN+rVV10": -3.43, "optB88-vdW": -3.73}, "energy_per_area_in_rev-vdW-DF2_eV_per_nm²": -12.0, "work_function_of_the_clean_slab_eV": {"rev-vdW-DF2": 4.14, "r²SCAN+rVV10": 3.8, "optB88-vdW": 4.15, "BEEF-vdW": 4.06}, "tilt_of_each_tail_degrees": [52, 43], "thickness_Å": 12.9, "gauche_bonds_within_the_cell's_tails": 0, "each_molecule's_bonds_to_the_face_Å": ["O–Mo 2.10, O–Mo 2.11", "O–Mo 2.10, O–Mo 2.13"], "packings_relaxed_with_the_potential": 236, "DFT's_other_packings_above_it_eV_per_molecule": [0.0, 0.1]}], "between_the_densities": {"molecules_per_nm²_with_the_lowest_energy_per_molecule": {"rev-vdW-DF2": 5.54, "r²SCAN+rVV10": 5.54, "optB88-vdW": 5.54, "BEEF-vdW": 3.69}, "one_density_is_within_0.05_eV_of_the_lowest_in_every_method": false, "note": "An added molecule's energy is a small difference between two layers, which magnifies their errors several times."}, "structure_of_one_layer": {"molecules_per_nm²": 5.54, "cell_Å": [[3.004, -3.004, 0.0], [3.004, 3.004, 0.0], [0.0, 0.0, 42.0]], "atoms_Å": ["Mo 3.00 0.00 1.00 held", "N 1.50 -1.50 1.11 held", "Mo 0.00 0.00 1.22 held", "Mo 1.50 1.50 2.97 held", "N 3.00 0.00 3.09 held", "Mo 1.50 -1.50 3.20 held", "Mo 3.01 -2.99 5.14", "N 1.50 1.51 5.04", "Mo 3.01 -0.00 5.32", "Mo 1.45 -1.53 7.01", "N 0.02 0.07 7.23", "Mo 1.60 1.47 7.12", "O 4.21 1.43 9.10", "C 3.10 1.63 9.72", "O 1.94 1.45 9.21", "C 3.22 2.25 11.08", "C 2.10 2.05 12.09", "C 2.35 2.88 13.35", "C 1.31 2.71 14.46", "C 1.61 3.56 15.69", "C 0.60 3.39 16.82", "C 0.90 4.26 18.04", "C -0.09 4.09 19.19", "C 0.23 4.96 20.41", "C -0.75 4.79 21.57", "C -0.42 5.66 22.78", "C -1.39 5.49 23.95", "H 4.20 1.94 11.50", "H 3.33 3.32 10.85", "H 1.14 2.34 11.63", "H 2.01 0.99 12.36", "H 2.42 3.95 13.08", "H 3.35 2.62 13.76", "H 1.26 1.65 14.75", "H 0.31 2.97 14.06", "H 2.62 3.32 16.07", "H 1.65 4.63 15.40", "H 0.56 2.33 17.13", "H -0.42 3.63 16.45", "H 0.93 5.32 17.74", "H 1.93 4.03 18.41", "H -1.11 4.32 18.83", "H -0.11 3.03 19.50", "H 0.24 6.02 20.10", "H 1.25 4.73 20.76", "H -1.78 5.01 21.22", "H -0.77 3.72 21.88", "H 0.61 5.44 23.12", "H -0.41 6.72 22.46", "H -1.13 6.15 24.79", "H -1.39 4.45 24.32", "H -2.43 5.72 23.64"]}, "run_times": ["rev-vdW-DF2 relaxation of a molecule in VASP, with the learned potential PET-MAD-S choosing the steps, 2 runs (41 atoms): 335 to 336 s each on 32 vCPUs (AMD EPYC).", "single points of a molecule in VASP, in rev-vdW-DF2, optB88-vdW, BEEF-vdW (41 atoms): 373 s on 32 vCPUs (AMD EPYC).", "single points of a molecule in VASP, in r²SCAN+rVV10 (41 atoms): 443 s on 32 vCPUs (AMD EPYC).", "rev-vdW-DF2 relaxation of a molecule in VASP, with the learned potential PET-MAD-S choosing the steps (2 atoms): 160 s on 8 vCPUs (AMD EPYC).", "single points of a molecule in VASP, in rev-vdW-DF2, optB88-vdW, BEEF-vdW (2 atoms): 206 s on 8 vCPUs (AMD EPYC).", "single points of a molecule in VASP, in r²SCAN+rVV10 (2 atoms): 183 s on 8 vCPUs (AMD EPYC).", "search over packings with the learned potential PET-MAD-S and D3, 6 runs (22 to 52 atoms): 130 to 453 s each on 16 vCPUs (AMD EPYC, Intel Xeon).", "rev-vdW-DF2 relaxation in VASP, with the learned potential PET-MAD-S choosing the steps, 6 runs (52 to 116 atoms): 762 to 9,404 s each on 32 vCPUs (AMD EPYC).", "rev-vdW-DF2 relaxation in VASP, with the learned potential PET-MAD-S choosing the steps, 4 runs (12 to 36 atoms): 673 to 2,984 s each on 16 vCPUs (AMD EPYC, Intel Xeon).", "single points in VASP, in rev-vdW-DF2, optB88-vdW, BEEF-vdW, 2 runs (52 to 116 atoms): 1,744 to 5,693 s each on 32 vCPUs (AMD EPYC).", "single points in VASP, in r²SCAN+rVV10, 4 runs (12 to 116 atoms): 1,537 to 7,273 s each on 32 vCPUs (AMD EPYC, Intel Xeon).", "single points in VASP, in rev-vdW-DF2, with spin, 2 runs (52 to 116 atoms): 556 to 2,249 s each on 32 vCPUs (AMD EPYC, Intel Xeon).", "single points in VASP, in rev-vdW-DF2, optB88-vdW, BEEF-vdW, 2 runs (12 to 36 atoms): 869 to 5,434 s each on 16 vCPUs (AMD EPYC).", "search over packings with the learned potential PET-MAD-S and D3, 6 runs (56 to 116 atoms): 608 to 1,799 s each on 32 vCPUs (AMD EPYC, Intel Xeon)."]}